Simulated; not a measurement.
{"formula": "Fr3ZnF6", "space_group": "Fm-3m", "property": "relaxed structure and formation energy", "method": {"name": "r²SCAN", "program": "dft", "known_error": "On oxides and halides in our tests, it missed measured formation enthalpies by 0.07 eV per atom and volumes by 1% on average."}, "notes": ["The values with spin–orbit coupling rest on a further run, with no atom moved and the spins started along c. All the others leave it out.", "The hull is built from a list of measured and predicted phases of these elements, in the same method. Most of those were relaxed by a learned potential and then loosely by DFT, which in a few left the potential's cell as it was.", "The states at the Fermi level are averaged over about 0.1 eV.", "A label such as Fr1 counts that element's sites, in the structure's order.", "The formation energy is relative to bcc Fr (a calculated form, as the solid has never been made), hcp Zn and F₂ molecules.", "Nearly all the compounds of Fr from which the hull is built are copies of like elements' compounds, so a missing competing phase is likelier than usual.", "Francium has no stable isotope, so this crystal is radioactive.", "Without a U, r²SCAN can turn an insulating oxide or halide with moments into a metal.", "r²SCAN can give a metal moments that are too large, or that the real one lacks, and can choose the wrong order."], "caution": "Some of these results are doubtful; see the notes after them.", "structure": {"cell": {"a": 9.532}, "sites": [["Fr", "4a", 0, 0, 0], ["Fr", "8c", 0.25, 0.25, 0.25], ["Zn", "4b", 0.5, 0.5, 0.5], ["F", "24e", 0.2952, 0, 0]], "relaxed_in": "r²SCAN", "before_relaxation": {"source": "a guess, made by putting other elements into another crystal's structure, with its cell estimated from like compounds, by learned potentials and a fit to DFT's volumes", "space_group": "C2/m", "cell": {"a": 11.554, "b": 6.588, "c": 6.96, "beta": 124.24}, "sites": [["Fr", "2a", 0, 0, 0], ["Fr", "4i", 0.2415, 0, 0.7297], ["Zn", "2d", 0, 0.5, 0.5], ["F", "4i", 0.2957, 0, 0.2713], ["F", "8j", 0.0201, 0.2882, 0.3206]]}}, "values": {"formation_energy_eV_per_atom": -2.555, "energy_above_hull_meV_per_atom": 0, "band_gap_eV": 0.0, "states_at_fermi_level_per_eV_per_atom": 0.37, "unenhanced_sommerfeld_coefficient_mJ_per_K2_per_mol_of_atoms": 0.88, "density_g_per_cm3": 6.51, "volume_Å3_per_atom": 21.65, "magnetic_order": "ferromagnetic", "kind_of_order_is_decided_in_this_method": false, "net_moment_μB_per_formula_unit": 1.0, "formation_energy_with_spin_orbit_eV_per_atom": -2.563, "band_gap_with_spin_orbit_eV": 0.0, "states_at_fermi_level_with_spin_orbit_per_eV_per_atom": 0.34, "dimensions_of_bonding": 3, "is_polar": false, "nearest_neighbours_Å": {"Zn–F": 1.95, "Fr–F": 2.81}, "neighbours": {"Fr1": "6 F at 2.81 Å [FrF₆ octahedron]", "Fr2": "12 F at 3.40 Å [distorted FrF₁₂ cuboctahedron]", "Zn": "6 F at 1.95 Å [ZnF₆ octahedron]", "F": "1 Zn at 1.95 Å and 5 Fr (1 at 2.81 and 4 at 3.40 Å)"}, "lowest_mixture_of_other_formulas": [{"formula": "Fr2ZnF5", "space_group": "P4/mmm", "share_of_atoms": 0.8, "formation_energy_eV_per_atom": -2.501, "structure_is_by_analogy": true}, {"formula": "FrF", "space_group": "Fm-3m", "share_of_atoms": 0.2, "formation_energy_eV_per_atom": -2.761, "structure_is_by_analogy": true}], "energy_above_that_mixture_meV_per_atom": -2}, "notes_on_the_results": {"notes": ["DFT reaches this structure both by itself and after a learned potential has taken the relaxation's first steps. No distortion of lower symmetry was looked for, except any that an order of spins or orbitals brings, so the crystal may be unstable against one.", "The crystal's relaxation began in space group C2/m with 10 atoms in the primitive cell, and ended within 0.03 Å of the higher symmetry of space group Fm-3m.", "Another structure of this formula, one built by analogy with a form of Cs₃ZnF₆, in space group C2/m, lies 1 meV per atom above the crystal, which counts as a tie, and has nearly the same volume.", "The magnetic order is undecided, since the lowest states are too close to rank with confidence."]}, "run_times": {"relaxation_and_ground_state": ["The learned potential PET-MAD, first guess at the structure, which DFT may not use (10 atoms): 8 s on 4 vCPUs (AMD EPYC).", "r²SCAN single point, 5 runs (10 atoms): from 27 s (96 k-points, light settings) to 70 s (120 k-points, spin-polarised, light settings) on 4 vCPUs (Intel Xeon), summing to 4.5 min.", "r²SCAN single point, 3 runs (spin-polarised, light settings): from 24 s (20 atoms, 48 k-points) to 49 s (40 atoms, 30 k-points) on 16 vCPUs (Intel Xeon), summing to 1.8 min.", "r²SCAN relaxation, 9 runs: from 57 s (10 atoms, 4×4×4 k-mesh, spin-polarised, 4 steps) to 14 min (20 atoms, 96 k-points, spin-polarised, 21 steps) on 16 vCPUs (Intel Xeon), summing to 47 min.", "r²SCAN single point with band energies, 2 runs (10 atoms, 432 k-points, spin-polarised): 78 s (bands at 48 k-points) and 90 s (bands at 282 k-points) on 16 vCPUs (Intel Xeon).", "r²SCAN single point with density of states (10 atoms, 105 k-points, 840-point k-mesh for the density of states, spin-polarised): 26 s on 16 vCPUs (Intel Xeon).", "r²SCAN+SOC single point with density of states (10 atoms, 105 k-points, 840-point k-mesh for the density of states): 7.6 min on 16 vCPUs (Intel Xeon).", "Together these used 16 vCPU-hours."]}}